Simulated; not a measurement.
{"step": "CH3C(CH2)CH2* → tmm* + H*", "abbreviations": {"tmm": "trimethylenemethane, C4H6"}, "face": "Cu(111)", "method": "r²SCAN+rVV10 single points in two plane-wave PAW programs, our DFT code and VASP 6.6.1 (at 600 eV, mostly on its GW or hard potentials, with real-space projectors and from a rough start in RPBE), on a saddle and the minima on its two sides, as rev-vdW-DF2 made them from a learned potential's path. They share the slab of 64 atoms, the k-mesh and the smearing. Both values are without spin, so that they can be compared. rev-vdW-DF2 found no moment at the saddle, though r²SCAN may have a lower, magnetic state. The minima needn't be the lowest states of the reactants and products, and a star marks what is adsorbed. This tests the programs, and says nothing of the functional's own error.", "bonded": {"before": "C to 1 Cu (×2)", "top": "C to 1 Cu (×3); H to 1 Cu", "after": "C to 1 Cu (×3); H to 3 Cu"}, "top_above_the_minimum_before_it_eV": {"our DFT code": 0.956, "VASP": 0.957, "difference": "0.001 eV, 0.1% of their mean size"}, "top_above_the_minimum_after_it_eV": {"our DFT code": 0.491, "VASP": 0.491, "difference": "0.000 eV, 0.0% of their mean size"}, "run_times": ["r²SCAN+rVV10 single point on a slab in our DFT code, with a search for lower electronic states, 3 runs (75 atoms): 245 to 323 s each on 16 vCPUs (AMD EPYC, Intel Xeon)."]}